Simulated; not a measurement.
{"formula": "Fr2Sb3", "space_group": "Fmmm", "property": "band gap", "method": {"name": "HSE06, without phonons or spin–orbit coupling, but for the values that name the coupling", "program": "dft", "known_error": "In our tests on 27 semiconductors to which it gave under 1 eV, HSE06 missed the measured gap by 0.2 eV on average."}, "notes": ["The change that spin–orbit coupling makes to the gap is from HSE06 made self-consistent with it.", "Coordinates of k are in the reciprocal axes of the conventional cell.", "The remaining notes are on the crystal's structure and ground state.", "Nearly all the compounds of Fr from which the hull is built are copies of like elements' compounds, so a missing competing phase is likelier than usual."], "structure": {"cell": {"a": 10.039, "b": 11.628, "c": 16.897}, "sites": [["Fr", "8f", 0.25, 0.25, 0.25], ["Fr", "8h", 0, 0.2436, 0], ["Sb", "8i", 0, 0, 0.3353], ["Sb", "16n", 0.2393, 0, 0.4179]], "relaxed_in": "r²SCAN+rVV10", "starting_structure": "a guess, made by putting other elements into another crystal's structure, with its cell estimated from like compounds, by learned potentials and a fit to DFT's volumes"}, "values": {"band_gap_eV": 0.61, "gap_type": "indirect", "valence_top_at": "zone-boundary point k = (0, 1, 0)", "conduction_bottom_at": "zone-boundary point k = (1, 0, 0)", "least_direct_gap_eV": 0.7, "least_direct_gap_at": "zone-boundary point k = (0, 1, 0)", "band_gap_with_spin_orbit_eV": 0.61, "gap_type_with_spin_orbit": "indirect, but nearly direct", "least_direct_gap_with_spin_orbit_eV": 0.63}, "ground_state": {"method": "r²SCAN+rVV10", "program": "dft", "energy_above_hull_meV_per_atom": 18, "band_gap_eV": 0.48, "band_gap_with_spin_orbit_eV": 0.45, "magnetic_order": "none"}, "notes_on_the_results": {"notes": ["The coupling changes the ground state's gap by at most a third, and on average narrows its direct gaps by under a third of the least one, so the bands are taken not to be inverted by it."]}, "run_times": {"this_property": ["HSE06 single point with band energies, 2 runs (10 atoms): 23 s (3×3×3 k-mesh, bands at 6 k-points) and 38 s (9 k-points, bands at 7 k-points) on 32 vCPUs (Intel Xeon).", "HSE06+SOC single point with band energies (10 atoms, 3×3×3 k-mesh, bands at 3 k-points): 3.0 h on 16 vCPUs (AMD EPYC).", "Together these used 48 vCPU-hours."]}}